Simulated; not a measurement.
{"property": "segregation of a dopant, solute or vacancy to a planar fault", "host": "Ti", "host_structure": "hcp", "fault": "top of the slip by 1/3[-1 2 -1 0] on (1 0 -1 0)", "guest": "Mg on a site of Ti", "series": ["Guests on sites of Ti at the top of the slip by 1/3[-1 2 -1 0] on (1 0 -1 0) in hcp Ti"], "definition": "A negative one means that the fault binds the guest. The crystal has slipped by 0.35 of the vector, where its energy is highest, so a negative one lowers the barrier to slip.", "method": "r²SCAN, with plane waves and PAW, in a fixed periodic cell of 144 sites, in which the faults lie 23 Å apart and the guest 11.0 Å from its images. The learned potential PET-MAD, which knows no charge, relaxed 15 starts, with the guest or its neighbours pushed off each site. r²SCAN relaxed every atom, from each ideal site, keeping each start's symmetry, with each atomic plane's centre held sideways. The plane waves faded out smoothly about a cutoff of 360 eV, with Gaussian smearing of 0.2 eV, and energies are taken to zero width. It was relaxed on 3×3×1 k-points, and its energy is on 6×6×2. The DFT code's search for lower electronic states ran on each final structure, on the coarser mesh, and included magnetic ones. PBEsol and RPBE repeated the main sites as single points on r²SCAN's structures, at 330 and 330 eV. The structures were scaled by 0.989 for PBEsol and 1.011 for RPBE, which brings the pure host to that functional's own volume. There is no spin–orbit coupling, and no vibration or temperature. Neighbours are listed out to 3.51 Å, or to 1.22 times the nearest one's distance if that is more.", "known_errors": "These segregation energies haven't been checked against measurements. Wider or longer cells, or denser k-meshes, moved the energies of ten substitutional solutes in nonmagnetic elemental metals by 0.005 eV (5%) on average, and at most by 0.02. Larger cells weren't tried in compounds. A search with three times the starts and no symmetry changed one of 13 cases drawn at random, none of them an interstitial, by over 0.01 eV. That was Ni in TiN, by 0.06, which can leave its site in several directions. A metal's expansion is an estimate, corrected by the finer mesh's stress and a guessed stiffness, and can differ by 0.05 Å from its relaxed structure's.", "doubts": ["Some of these results are doubtful; see the notes after them."], "segregation_energy_on_the_site_nearest_the_fault's_middle_eV": {"PBEsol": -0.072, "RPBE": -0.093}, "lowest_site_near_the_fault": {"height_ang": -1.85, "segregation_energy_eV": {"PBEsol": -0.042, "RPBE": -0.084}}, "clean_fault_r2SCAN": {"energy_mJ_per_m2": 294, "expansion_along_the_normal_ang": 0.18, "volume_for_each_site_ang3": 17.45}, "perfect_crystal_r2SCAN": {"space_group": "P6_3/mmc (194)", "unstrained_cell_to_which_the_indices_refer": {"a_ang": 2.936, "b_ang": 2.936, "c_ang": 4.639, "alpha": 90.0, "beta": 90.0, "gamma": 120.0}, "bulk_modulus_at_fixed_shape_and_sites_GPa": 117}, "structures_r2SCAN": {"about": "The atoms are those nearest the guest, in Å from it, with z along the fault's normal.", "cell_ang": [[5.872, -9.278, 0.0], [5.872, 9.278, 0.0], [0.44, 0.0, 23.067]], "at_a_height_of_-0.81_ang": ["Mg 0.000 0.000 0.000", "Ti 0.497 0.000 2.738", "Ti -1.452 2.358 -1.090", "Ti -1.452 -2.358 -1.090", "Ti 1.524 2.335 -1.107", "Ti 1.524 -2.335 -1.107", "Ti -3.007 0.000 -0.090", "Ti -1.429 0.000 -2.683", "Ti 3.067 0.000 0.040", "Ti 1.496 0.000 -2.684", "Ti -1.000 2.404 1.646", "Ti -1.000 -2.404 1.646", "Ti 1.943 2.342 1.596", "Ti 1.943 -2.342 1.596", "Ti -2.445 0.000 2.599", "Ti 0.023 2.335 -3.562", "Ti 0.023 -2.335 -3.562", "Ti 3.388 0.000 2.683", "Ti 0.026 4.587 -0.049", "Ti 0.026 -4.587 -0.049", "Ti -3.923 -2.299 1.577", "Ti -3.923 2.299 1.577", "Ti 0.484 2.322 4.199", "Ti 0.484 -2.322 4.199", "Ti -4.397 -2.323 -1.082", "Ti -4.397 2.323 -1.082", "Ti -4.390 0.000 -2.667", "Ti -2.895 -2.316 -3.574", "Ti -2.895 2.316 -3.574", "Ti 4.417 0.000 -2.657"], "at_the_reference": ["Mg 0.000 0.000 0.000", "Ti 0.001 -2.341 -1.718", "Ti 0.001 2.341 -1.718", "Ti -1.497 -2.338 0.886", "Ti -1.497 2.338 0.886", "Ti 1.499 -2.338 0.885", "Ti 1.499 2.338 0.885", "Ti -2.956 0.000 -0.024", "Ti 2.958 0.000 -0.025", "Ti 1.454 0.000 2.577", "Ti -1.452 0.000 2.578", "Ti -1.497 0.000 -2.554", "Ti 1.499 0.000 -2.554", "Ti -2.935 -2.337 -1.689", "Ti -2.935 2.337 -1.689", "Ti 2.937 -2.338 -1.689", "Ti 2.937 2.338 -1.689", "Ti 0.001 -2.346 3.419", "Ti 0.001 2.346 3.419", "Ti 0.001 4.573 -0.004", "Ti 0.001 -4.573 -0.004", "Ti -1.475 -2.323 -4.225", "Ti -1.475 2.323 -4.225", "Ti 1.477 -2.323 -4.225", "Ti 1.477 2.323 -4.225", "Ti -2.927 -2.322 3.419", "Ti -2.927 2.322 3.419", "Ti 2.929 -2.323 3.419", "Ti 2.929 2.323 3.419", "Ti -4.390 0.000 2.531"]}, "notes_on_the_results": {"doubts": ["r²SCAN gave the host's atoms moments of up to 0.66 μB, though it isn't a magnet, and magnetised the fault even without a guest. It tends to overstate metals' magnetism."]}, "run_times": ["r²SCAN relaxation of the perfect crystal, in the DFT code (2 atoms): 17 s on 8 vCPUs (AMD EPYC).", "r²SCAN single points of the perfect crystal, in the DFT code (18 atoms): 259 s on 8 vCPUs (AMD EPYC).", "r²SCAN relaxations and single points along a slip, in the DFT code, 2 runs (18 atoms): 1,032 to 3,156 s each on 16 vCPUs (AMD EPYC).", "a search of a guest's sites and forms on the learned potential PET-MAD (144 atoms): 29 s on 16 vCPUs (Intel Xeon).", "r²SCAN runs of the wide cell without a guest, in the DFT code, 2 runs (144 atoms): 147 to 595 s each on 16 vCPUs (AMD EPYC).", "r²SCAN relaxation and single point of a guest at one site, in the DFT code, 5 runs (144 atoms): 6,989 to 18,981 s each on 32 vCPUs (AMD EPYC, AMD EPYC 9755, Intel Xeon).", "PBEsol search for the perfect crystal's volume, in the DFT code (2 atoms): 5 s on 8 vCPUs (AMD EPYC).", "PBEsol single points on r²SCAN's structures, in the DFT code, 3 runs (144 atoms): 840 to 3,471 s each on 16 vCPUs (AMD EPYC, Intel Xeon).", "RPBE search for the perfect crystal's volume, in the DFT code (2 atoms): 7 s on 8 vCPUs (AMD EPYC).", "RPBE single points on r²SCAN's structures, in the DFT code, 3 runs (144 atoms): 1,606 to 4,386 s each on 16 vCPUs (AMD EPYC 9755, Intel Xeon)."]}